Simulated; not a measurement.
{"formula": "Ra6EuCl2F12", "space_group": "P-6", "property": "Bader charges", "method": {"name": "r²SCAN, with Bader's analysis of the density", "program": "our DFT code", "known_error": "In our tests on over 100 crystals, our DFT code's and VASP's mean charges of an element differed by 0.01 e in the median, and by about 0.3 e at most, in perchlorates, where our DFT code's match a calculation with all the electrons."}, "notes": ["A Bader charge is not an oxidation state: in a salt it's usually smaller, and in an alloy it also counts how the atoms share the space.", "Our own script averages the atoms' charges, and gives any maximum of the density on a bond between two like atoms of a non-metal or metalloid to those atoms.", "The values leave out spin–orbit coupling.", "The remaining notes are on the crystal's structure and ground state.", "Nearly all the compounds of Ra from which the hull is built are copies of like elements' compounds, so a missing competing phase is likelier than usual.", "r²SCAN can make the volume of a compound of divalent Eu 5% too small.", "r²SCAN puts europium's filled 4f states too high, so the real gap may be much wider than r²SCAN's.", "With spin–orbit coupling a gap in r²SCAN is usually too narrow, so it needn't be nearer the real one than the gap without.", "r²SCAN can choose the wrong magnetic order, or give one to a crystal that really has none."], "caution": "The crystal's structure or ground state is in some doubt; see the notes after the results.", "values": {"mean_charges_e": {"Ra": 1.73, "Eu": 1.7, "Cl": -0.83, "F": -0.87}, "mean_basin_volumes_Å3": {"Ra": 27.2, "Eu": 19.3, "Cl": 32.5, "F": 15.4}}, "structure": {"cell": {"a": 10.816, "c": 4.267}, "sites": [["Ra", "3j", 0.4027, 0.1094, 0], ["Ra", "3k", 0.1109, 0.7146, 0.5], ["Eu", "1a", 0, 0, 0], ["Cl", "1c", "1/3", "2/3", 0], ["Cl", "1f", "2/3", "1/3", 0.5], ["F", "3j", 0.1173, 0.2554, 0], ["F", "3j", 0.4333, 0.3731, 0], ["F", "3k", 0.0506, 0.4339, 0.5], ["F", "3k", 0.2036, 0.1078, 0.5]], "relaxed_in": "r²SCAN", "starting_structure": "a guess, made by putting other elements into another crystal's structure, with its cell estimated from like compounds, by learned potentials and a fit to DFT's volumes"}, "ground_state": {"method": "r²SCAN", "program": "our DFT code", "energy_above_hull_meV_per_atom": 16, "magnetic_order": "ferromagnetic", "kind_of_order_is_decided_in_this_method": false}, "notes_on_the_results": {"notes": ["The remaining notes are on the crystal's structure and ground state.", "The magnetic order is undecided, since the lowest states are too close to rank with confidence."]}, "run_times": {"this_property": ["Our DFT code, r²SCAN single point with Bader charges (21 atoms, 144 k-points, spin-polarised): 55 s on 16 vCPUs (AMD EPYC)."]}}